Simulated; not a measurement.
{"series": "The size of B on a site of Si in crystals with a gap, at the charge -1", "what_changes": "the host", "about": "These values are gathered from the members' own records, and the series may have further members that aren't given here. A pair of members is compared in the methods that have both. The methods disagree on it if two put it in opposite orders, each by more than any stated margin, and it's otherwise too close to tell if one is within that margin. Signs are counted likewise. A percentage is null where the mean size is within the margin. Agreement between methods doesn't show that they're right.", "quantities": [{"quantity": "the relaxation volume with the Fermi level tied to the valence band's edge, in Å³", "methods_and_checks": ["Plane-wave PAW DFT, from supercells' stresses, with each method on its own lattice. Against measurements, and as a share of their mean size, HSE06 missed the volumes of 12 dopants in Si, Ge, GaAs and diamond by 20% on average, the pressure shifts of 16 levels in Si, Ge, GaAs and InP by 19%, and the traceless dipoles of 6 defects in Si and diamond by 26%, with every clear sign right. Most of those levels' shifts are largely the band's own. No other host was checked, and so no oxide or nitride."], "members": [{"member": "3C-SiC", "HSE06": -6.2, "DD-r²SCAN": -6.0, "r²SCAN": -6.1}, {"member": "4H-SiC", "HSE06": -6.2, "DD-r²SCAN": -6.0, "r²SCAN": -6.2, "HSEsol": -6.2}, {"member": "SiGe ordered as zinc blende", "note": "The search met a lower arrangement of the same atoms, as another defect or with the host rebuilt, so this one is only metastable.", "HSE06": -17.6, "DD-r²SCAN": -17.1, "r²SCAN": -17.3}, {"member": "orthorhombic Si2N2O", "HSE06": -7.0, "DD-r²SCAN": -6.5, "r²SCAN": -6.2}, {"member": "silicon", "HSE06": -18.3, "DD-r²SCAN": -18.0, "r²SCAN": -18.2}, {"member": "zircon-type HfSiO4", "HSE06": -6.3, "DD-r²SCAN": -6.2, "r²SCAN": -6.3, "HSEsol": -6.4}, {"member": "α-quartz", "note": "This volume may depend on the supercell."}, {"member": "β-Si3N4", "HSE06": -7.1, "DD-r²SCAN": -6.8, "r²SCAN": -6.9}]}]}